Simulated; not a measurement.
{"formula": "MnTc2O8", "space_group": "C2/m", "property": "band gap", "method": {"name": "HSE06, without phonons or spin–orbit coupling", "program": "dft", "known_error": "In our tests on 44 magnetic insulators of 3d metals, HSE06 missed the measured gap, mostly an edge of absorption, by 0.7 eV on average, and was usually too wide."}, "notes": ["Whether the gap is direct is judged in the zone of the magnetic cell, which is twice as large as the crystal's primitive cell and folds its bands.", "Excitations within a partly filled d shell can absorb light far below this gap.", "The remaining notes are on the crystal's structure and ground state.", "r²SCAN+rVV10 can choose the wrong magnetic order, or give one to a crystal that really has none."], "structure": {"cell": {"a": 9.768, "b": 5.844, "c": 5.44, "beta": 91.73}, "sites": [["Mn", "2a", 0, 0, 0], ["Tc", "4i", 0.3264, 0, 0.3052], ["O", "4i", 0.1497, 0, 0.2777], ["O", "4i", 0.3675, 0, 0.6094], ["O", "8j", 0.1126, 0.2547, 0.8305]], "relaxed_in": "r²SCAN+rVV10", "starting_structure": "a guess, made by putting other elements into another crystal's structure, and relaxing or resizing it with learned potentials"}, "values": {"band_gap_eV": 2.51, "gap_type": "indirect", "least_direct_gap_eV": 2.58}, "ground_state": {"method": "r²SCAN+rVV10", "program": "dft", "energy_above_hull_meV_per_atom": 2, "band_gap_eV": 1.3, "magnetic_order": "antiferromagnetic"}, "notes_on_the_results": {"notes": ["The remaining notes are on the crystal's structure and ground state.", "The crystal's relaxation began in space group P-3m1 with 11 atoms in the primitive cell, and didn't keep that symmetry."]}, "run_times": {"this_property": ["HSE06 single point with band energies (22 atoms, 30 k-points, bands at 5 k-points, spin-polarised): 89 s on 16 vCPUs (Intel Xeon)."]}}